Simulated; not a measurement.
{"formula": "K6PaO6", "space_group": "R-3", "property": "magnetic ground state among collinear orders", "method": {"name": "r²SCAN", "program": "dft", "known_error": "On insulators without a U in our tests, it told rightly whether a magnet has a net moment or is an antiferromagnet in 124 of 135, missed measured ordered moments by 0.4 μB on average, and gave an order to 9 of 22 that really have none. Its competing phases and elements may have used any of our builds. Put on one zero, their energies agreed within 0.13 meV per atom in nine of ten, but about one magnetic run in fifty ended in another state."}, "notes": ["The moments are spins alone, and a site's is that within a sphere whose radius is about 0.4 of its atom's shortest bond.", "The values with spin–orbit coupling rest on a further run, with no atom moved and the spins started along c. All the others leave it out.", "Few compounds of Pa have been made, so a missing competing phase is likelier than usual.", "The ground state's two gaps alone don't show whether spin–orbit coupling has inverted the bands.", "By the formula's charges, its anions' p bands have holes, which r²SCAN tends to spread too far. A real crystal would probably trap those, on single anions or between two, and so have a wider gap."], "caution": "Some of these results are doubtful; see the notes after them.", "structure": {"cell": {"a": 10.199, "c": 8.385}, "sites": [["K", "18f", 0.0463, 0.2603, 0.6624], ["Pa", "3a", 0, 0, 0], ["O", "18f", 0.037, 0.1867, 0.1551]], "relaxed_in": "r²SCAN", "starting_structure": "a guess, made by putting other elements into another crystal's structure, and relaxing or resizing it with learned potentials"}, "values": {"magnetic_order": "ferromagnetic", "kind_of_order_is_decided_in_this_method": false, "net_moment_μB_per_formula_unit": 1.0, "magnetisation_T": 0.046, "site_moments_μB": {"Pa": 0.07, "O": 0.14}, "with_spin_orbit": {"net_spin_moment_μB_per_formula_unit": 0.58}, "without_it_on_the_same_k_points": {"net_spin_moment_μB_per_formula_unit": 1.0}, "list_of_orders": [{"order": "parallel spins", "energy_meV_per_magnetic_atom": 0}, {"order": "no moments", "energy_meV_per_magnetic_atom": 22}]}, "ground_state": {"method": "r²SCAN", "program": "dft", "energy_above_hull_meV_per_atom": 23}, "notes_on_the_results": {"notes": ["By their coarse meshes of k-points, the list's energies can be several meV off.", "The magnetic order is undecided, since a rougher run with opposed spins, which are slight within the atomic spheres, ended near or below parallel spins and wasn't followed up. The values are for the lowest of the other states.", "No state is clearly lower than this one, of those found from four collinear starts. The list's distances and energies, per O, are from rougher runs with fewer k-points, on the structure relaxed from parallel spins. With the two compared states relaxed and with the full k-points, the best other state lies 22 meV per O higher. One rougher run, whose opposed spins are slight within the atomic spheres, ended level with parallel spins, and isn't counted among the other states. So parallel spins may lead by less or not at all."]}}